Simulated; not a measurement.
{"formula": "MnAs2S4", "space_group": "C2/m", "property": "orbital make-up of the electronic states", "method": {"name": "r²SCAN+rVV10, with Löwdin's projections of the states", "program": "our DFT code", "known_error": "In our tests on 61 crystals, our DFT code and VASP agreed within 0.05 eV on a centre and 1 point on a share nine times in ten, but another choice of orbitals often changes a share by 10 to 60% of itself, and typically moves a centre by 0.1 eV, or by 0.3 for an early metal's d and 0.7 for a metal's p."}, "notes": ["Our DFT code projects the states on free atoms' orbitals, made orthogonal by Löwdin's method, and our own script averages over energy, so counts and shares are approximate.", "A shell's centre is the mean energy of the middle 80% of its filled states, over all its element's atoms, and its marks are the means around their 10% and 90% points. Its count includes its share of the bonds, so a formally empty shell has one too.", "Energies are from the valence-band top, and states are counted down to −12 eV, or −17 for As 4s, As 4p and S 3p. A shell may have gaps between its marks, so its centre is a mean and needn't be a level. Weight in a distant band can pull a mark far out, and the centre too.", "The shares of the highest filled and the lowest empty state are means over any states that are degenerate with them. Those within 0.3 eV can differ, since a flatter band nearby can outweigh that state.", "The rest of the states lies in shells that aren't named, such as most elements' outer s, or in no orbital, as between the atoms. Most metals' empty p shells aren't projected on, so their neighbours' counts and shares take in part of that weight.", "The remaining notes are on the crystal's structure and ground state.", "Without a U, the gap in r²SCAN+rVV10 of a compound with moments on an open d shell can be several times too narrow.", "r²SCAN+rVV10 can choose the wrong magnetic order, or give one to a crystal that really has none."], "structure": {"cell": {"a": 12.737, "b": 3.573, "c": 14.489, "beta": 115.61}, "sites": [["Mn", "2a", 0, 0, 0], ["Mn", "2c", 0, 0, 0.5], ["As", "4i", 0.2435, 0, 0.3805], ["As", "4i", 0.3643, 0, 0.1247], ["S", "4i", 0.0043, 0, 0.1768], ["S", "4i", 0.1746, 0, 0.6783], ["S", "4i", 0.3426, 0, 0.9613], ["S", "4i", 0.3866, 0, 0.5433]], "relaxed_in": "r²SCAN+rVV10", "starting_structure": "a guess, made by putting other elements into a known structure and scaling its cell"}, "values": {"filled_shells": {"Mn 3d": {"electrons_per_atom": 5.3, "centre_eV": -2.73, "lower_mark_eV": -4.4, "upper_mark_eV": -0.7}, "As 4s": {"electrons_per_atom": 1.9, "centre_eV": -10.63, "lower_mark_eV": -15.4, "upper_mark_eV": -2.4}, "As 4p": {"electrons_per_atom": 2.6, "centre_eV": null, "lower_mark_eV": null, "upper_mark_eV": -2.0}, "S 3p": {"electrons_per_atom": 4.6, "centre_eV": -3.39, "lower_mark_eV": -6.6, "upper_mark_eV": -1.0}}, "shares_within_0.3_eV_of_the_valence_band_top_percent": {"S 3p": 60, "Mn 3d": 30, "As 4p": 4, "As 4s": 3, "the rest": 3}, "shares_within_0.3_eV_of_the_conduction_band_bottom_percent": {"As 4p": 54, "S 3p": 18, "Mn 3d": 7, "As 4s": 2, "the rest": 20}, "shares_of_the_highest_filled_state_percent": {"S 3p": 64, "Mn 3d": 23, "As 4s": 7, "As 4p": 3, "the rest": 3}, "shares_of_the_lowest_empty_state_percent": {"As 4p": 56, "S 3p": 15, "Mn 3d": 6, "As 4s": 2, "the rest": 22}}, "ground_state": {"method": "r²SCAN+rVV10", "program": "our DFT code", "energy_above_hull_meV_per_atom": 30, "magnetic_order": "antiferromagnetic"}, "notes_on_the_results": {"notes": ["Part of As 4p lies far down, among the s bands, which pull its lower mark down to −13.1 eV, and can pull its centre too, which comes out at −5.28 eV, so neither is given as a value."]}, "run_times": {"this_property": ["Our DFT code, r²SCAN+rVV10 single point with density of states (28 atoms, 72 k-points, 400-point k-mesh for the density of states, spin-polarised): 2.2 min on 16 vCPUs (AMD EPYC)."]}}